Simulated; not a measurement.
{"material": "Fd-3m C(110) on Aea2 Si₂CN₄(100)", "family": "junctions of semiconductors and insulators", "design": {"substrate": "Si2CN4", "film": "C", "fit": 1}, "method": "One abrupt interface between two stoichiometric slabs in vacuum, at 0 K, with the film strained to the substrate. Indices are on the axes of each space group's standard setting. Each crystal was relaxed beforehand in r²SCAN+rVV10 in VASP. The learned potential PET-MAD ranked its faces and endings, and with D3 chose the arrangement, and but for magnetic metals and some other magnets set the film's thinning and inner displacements and each slab's far face, which DFT holds as they are. r²SCAN+rVV10 in our DFT code (PAW, 480 eV, dipole correction) relaxed up to 6 Å on each side of the interface, and the same atoms of each slab alone, for up to three pairs of endings. The values are those of the pair with the highest work of separation less the cost of its two cuts, which is the potential's less what the bare slabs gain in DFT. A bare slab of diamond, Si, Ge or SiC is then run again, as a single point, from alternating spins on its atoms that lack a fourth neighbour. If that lowers it by over 0.02 J/m², the joined cell is run from the same start. A cell that spin lowers by over 0.005 J/m², and leaves with a force of over 0.3 eV/Å, is relaxed again with it, and each cell's lowest state counts. That is done for the first pair of endings, and for any other that trails it by less than the first's bare slabs gain plus 0.15 J/m², and their ranking then counts each joined cell's gain too. Band edges are those of the unstrained bulk crystals in HSE06, plus any spin–orbit shift, lined up by the atoms' potentials in each slab's middle, and followed to the interface along any field there.", "check_against_measurements": {"summary": "The valence offsets were compared with published measurements on 103 pairs, whatever face was measured, and the conduction offsets on 40, many of them derived from measured gaps. They were 0.91 and 0.93 eV off (root mean square). Half of the valence offsets were within 0.38 eV, but 19 missed by over 1 eV, and the worst by 3.9 eV. Sorted afterwards, those with a face that is said to be made neutral by a partly filled plane, or with a warning of a field, did no better than predicting no change, and those with a gap of over 6 eV were about 1.2 eV off. The work and the dipole are unchecked. About a fifth of the library was added after this comparison: most of its magnets, ordered alloys and semimetals, every crystal of over 24 atoms, and those with Pr, Nd or a noble gas.", "properties": {"valence offset": {"bar": "missed, with a mean error in a change of 0.92 eV, against a bar of 0.35 and 1.76 for predicting no change", "least_change_taken_as_resolved": "0.95 eV"}, "conduction offset": {"bar": "missed, with a mean error in a change of 0.70 eV, against a bar of 0.35 and 1.42 for predicting no change", "least_change_taken_as_resolved": "0.95 eV"}}}, "known_limit": "Our DFT code often warns that a k-mesh, which is shifted off Γ, lacks the crystal's symmetry. For 107 bulk crystals with that warning, the HSE06 gaps were within 0.1 eV of VASP's. Its effect on the slabs is untested.", "warnings": ["Nothing tests how far the two crystals would react in time, or whether this interface could be grown. Other faces, endings or oxygen contents can give very different values."], "caution": "Some of these results are doubtful; see the notes after them.", "substrate": {"formula": "Si2CN4", "space_group": "Aea2", "lattice_lengths_A": [5.447, 13.937, 4.835], "face": "(100)", "cells_in_the_ending": 1, "outer_planes_before_relaxing": "SiN, CN₂ at 0.7 Å, SiN at 1.3 Å, SiN at 2.8 Å", "on_the_relaxed_bare_face": "each element's outermost atom lies at a depth of 0.0 Å for N, 0.4 Å for C and 0.5 Å for Si", "hse06_gap_eV": 5.76, "r2scan_rvv10_gap_without_spin_orbit_coupling_eV": 4.9, "spin_orbit_coupling_included": false, "bare_ionisation_energy_eV": 7.68, "bare_electron_affinity_eV": 1.92}, "film": {"formula": "C", "space_group": "Fd-3m", "lattice_lengths_A": [3.559, 3.559, 3.559], "face": "(110)", "cells_in_the_ending": 1, "outer_planes_before_relaxing": "C₂, C₂ at 1.3 Å, C₂ at 2.5 Å", "note": "The lattice lengths are the unstrained crystal's, and the bare levels the strained film's.", "hse06_gap_eV": 5.3, "r2scan_rvv10_gap_without_spin_orbit_coupling_eV": 4.34, "spin_orbit_coupling_included": false, "bare_ionisation_energy_eV": 6.41, "bare_electron_affinity_eV": 1.1}, "fit": "4 cells of C(110) on 1 of Si₂CN₄(100), with [1-10] along [001], in 33.7 Å² and 145 atoms; the film is strained by −2.1% and −3.9% in the plane and +0.3% along its normal", "values": {"valence_offset_eV": 1.46, "conduction_offset_eV": 1.0, "work_of_separation_J_per_m2": 2.34, "shortest_distance_across_A": 1.38, "interface_dipole_eV": 0.19, "alignment": "staggered (type II), with the lower conduction edge in Si₂CN₄ and the higher valence edge in C"}, "standard_errors": {}, "definitions": {"valence_offset_eV": "The film's valence edge less the substrate's.", "conduction_offset_eV": "The film's conduction edge less the substrate's.", "work_of_separation_J_per_m2": "The energy to part the interface into two relaxed slabs, with the film still strained.", "shortest_distance_across_A": "The shortest distance between an atom of the substrate and one of the film.", "interface_dipole_eV": "How far joining raises the film's levels against the substrate's, from where a common vacuum level puts them."}, "search": ["the learned potential PET-MAD, with D3's dispersion, relaxed 32 placings, and has a work of separation of 2.42 J/m² for this one", "Si₂CN₄ ends, before relaxing and in one cell of its face, in SiN, CN₂ at 0.7 Å, SiN at 1.3 Å, SiN at 2.8 Å", "C ends, before relaxing and in one cell of its face, in C₂, C₂ at 1.3 Å, C₂ at 2.5 Å", "the far face of C, away from the interface, is capped with hydrogen, which the count of atoms includes"], "other_endings": [], "bonding": "shortest distance across 1.38 Å (C–N, the film's atom first); contacts within 1.17 times their covalent radii and 0.7 Å of both atoms' shortest: C–N 3.0 per nm² at 1.38 Å, C–Si 3.0 per nm² at 1.97 Å", "structure": {"cell_A": [[4.835, 0.0, 0.0], [2.418, 6.968, 0.0], [0.0, 0.0, 46.08]], "symbols": "N Si N C N Si N N Si N C N Si N N Si N C N Si N N Si N C N Si N N Si N C N Si N N Si N C N Si N N Si N C N Si N C C C C C C C C C C C C C C C C C C C C C C H H C C C C C C C C C C C C C C C C C C C C C C H H C C C C C C C C C C C C C C C C C C C C C C H H C C C C C C C C C C C C C C C C C C C C C C H H", "substrate_atoms": 49, "positions_from_the_learned_potential_A": [[4.1, 2.68, 6.59], [2.61, 2.33, 7.08], [1.89, 0.84, 7.01], [4.55, 6.6, 7.04], [4.68, 5.42, 7.07], [4.81, 3.79, 7.6], [1.66, 3.5, 7.88], [4.1, 3.74, 9.22], [2.42, 4.1, 9.34], [2.15, 5.76, 9.52], [7.04, 6.93, 9.82], [4.61, 1.13, 10.11], [4.84, 2.79, 10.45], [1.67, 3.19, 10.61], [4.1, 3.17, 11.96], [2.42, 2.82, 12.11], [2.14, 1.2, 12.5], [2.18, 0.0, 12.64], [4.56, 5.77, 12.78], [4.84, 4.15, 13.16], [1.68, 3.8, 13.32], [4.1, 3.8, 14.68], [2.42, 4.15, 14.84], [2.14, 5.77, 15.22], [4.59, 0.0, 15.36], [4.56, 1.2, 15.5], [4.84, 2.82, 15.89], [1.68, 3.17, 16.04], [4.1, 3.17, 17.4], [2.42, 2.82, 17.56], [2.14, 1.2, 17.94], [2.18, 0.0, 18.08], [4.56, 5.77, 18.23], [4.84, 4.15, 18.61], [1.68, 3.8, 18.76], [4.11, 3.76, 20.14], [2.43, 4.08, 20.29], [2.13, 5.66, 20.82], [7.01, 6.86, 20.73], [4.57, 1.09, 20.65], [4.85, 2.65, 21.22], [1.68, 3.0, 21.42], [4.11, 2.79, 22.8], [2.44, 2.43, 22.83], [2.16, 0.76, 23.0], [4.66, 6.56, 23.25], [4.68, 5.37, 23.47], [4.84, 3.8, 24.0], [1.69, 3.28, 24.15], [3.09, 5.87, 38.59], [4.3, 6.73, 38.59], [1.88, 0.64, 37.35], [0.67, 1.51, 37.35], [3.09, 5.86, 36.09], [4.3, 6.74, 36.09], [1.88, 0.64, 34.83], [0.67, 1.51, 34.83], [3.09, 5.86, 33.57], [4.3, 6.74, 33.57], [1.88, 0.64, 32.3], [0.67, 1.51, 32.3], [3.09, 5.86, 31.04], [4.3, 6.74, 31.04], [1.88, 0.64, 29.78], [0.67, 1.51, 29.78], [3.09, 5.87, 28.52], [4.3, 6.74, 28.51], [1.89, 0.69, 27.25], [0.69, 1.54, 27.26], [3.08, 5.95, 26.17], [4.3, 6.63, 26.17], [3.09, 5.27, 39.49], [1.88, 0.36, 39.49], [5.51, 5.87, 38.59], [6.72, 6.73, 38.59], [4.3, 0.64, 37.35], [3.09, 1.51, 37.35], [5.51, 5.86, 36.09], [6.72, 6.74, 36.09], [4.3, 0.64, 34.83], [3.09, 1.51, 34.83], [5.51, 5.86, 33.57], [6.72, 6.74, 33.57], [4.3, 0.64, 32.3], [3.09, 1.51, 32.3], [5.51, 5.86, 31.04], [6.72, 6.74, 31.04], [4.3, 0.64, 29.78], [3.09, 1.51, 29.78], [5.5, 5.87, 28.53], [6.72, 6.74, 28.51], [4.3, 0.7, 27.23], [3.08, 1.56, 27.22], [5.51, 5.96, 26.18], [6.72, 6.66, 26.14], [5.51, 5.27, 39.49], [4.3, 0.36, 39.49], [5.51, 2.39, 38.59], [1.88, 3.24, 38.59], [1.88, 4.12, 37.35], [5.51, 4.99, 37.35], [5.51, 2.38, 36.09], [1.88, 3.25, 36.09], [1.88, 4.12, 34.83], [5.51, 5.0, 34.83], [5.51, 2.38, 33.57], [1.88, 3.25, 33.57], [1.88, 4.12, 32.3], [5.51, 5.0, 32.3], [5.51, 2.38, 31.04], [1.88, 3.25, 31.04], [1.88, 4.12, 29.78], [5.51, 5.0, 29.78], [5.51, 2.38, 28.54], [1.88, 3.25, 28.53], [1.87, 4.14, 27.37], [5.51, 4.9, 27.19], [5.55, 2.38, 26.07], [1.87, 2.62, 25.34], [0.67, 1.78, 39.49], [1.88, 3.85, 39.49], [3.09, 2.39, 38.59], [4.3, 3.24, 38.59], [4.3, 4.12, 37.35], [3.09, 4.99, 37.35], [3.09, 2.38, 36.09], [4.3, 3.25, 36.09], [4.3, 4.12, 34.83], [3.09, 5.0, 34.83], [3.09, 2.38, 33.57], [4.3, 3.25, 33.57], [4.3, 4.12, 32.3], [3.09, 5.0, 32.3], [3.09, 2.38, 31.04], [4.3, 3.25, 31.04], [4.3, 4.12, 29.78], [3.09, 5.0, 29.78], [3.09, 2.38, 28.52], [4.3, 3.24, 28.5], [4.3, 4.07, 27.19], [3.08, 4.88, 27.17], [3.09, 2.38, 25.97], [4.34, 3.16, 25.79], [3.09, 1.78, 39.49], [4.3, 3.85, 39.49]], "relaxed_positions_A": [[4.1, 2.68, 6.59], [2.61, 2.33, 7.08], [1.89, 0.84, 7.01], [4.55, 6.6, 7.04], [4.68, 5.42, 7.07], [4.81, 3.79, 7.6], [1.66, 3.5, 7.88], [4.1, 3.74, 9.22], [2.42, 4.1, 9.34], [2.15, 5.76, 9.52], [7.04, 6.93, 9.82], [4.61, 1.13, 10.11], [4.84, 2.79, 10.45], [1.67, 3.19, 10.61], [4.1, 3.17, 11.96], [2.42, 2.82, 12.11], [2.14, 1.2, 12.5], [2.18, 0.0, 12.64], [4.56, 5.77, 12.78], [4.84, 4.15, 13.16], [1.68, 3.8, 13.32], [4.1, 3.8, 14.68], [2.42, 4.15, 14.84], [2.14, 5.77, 15.22], [4.59, 0.0, 15.36], [4.56, 1.2, 15.5], [4.84, 2.82, 15.89], [1.68, 3.17, 16.04], [4.1, 3.17, 17.4], [2.42, 2.82, 17.56], [2.14, 1.2, 17.94], [2.18, 0.0, 18.08], [4.56, 5.77, 18.23], [4.84, 4.15, 18.61], [1.68, 3.8, 18.76], [4.11, 3.77, 20.13], [2.42, 4.08, 20.3], [2.11, 5.67, 20.79], [7.0, 6.87, 20.71], [4.56, 1.1, 20.61], [4.84, 2.66, 21.23], [1.68, 2.99, 21.41], [4.1, 2.78, 22.8], [2.44, 2.37, 22.81], [2.15, 0.7, 22.89], [4.7, 6.5, 23.18], [4.79, 5.32, 23.42], [4.84, 3.76, 24.05], [1.67, 3.16, 24.14], [2.93, 5.85, 38.63], [4.14, 6.7, 38.63], [1.72, 0.61, 37.39], [0.51, 1.48, 37.39], [2.93, 5.83, 36.13], [4.14, 6.71, 36.13], [1.72, 0.61, 34.88], [0.51, 1.48, 34.88], [2.93, 5.84, 33.61], [4.14, 6.71, 33.61], [1.72, 0.61, 32.35], [0.51, 1.48, 32.35], [2.93, 5.84, 31.09], [4.14, 6.71, 31.09], [1.72, 0.61, 29.83], [0.51, 1.48, 29.83], [2.92, 5.81, 28.54], [4.14, 6.71, 28.55], [1.77, 0.69, 27.28], [0.61, 1.58, 27.33], [2.91, 5.91, 26.17], [4.13, 6.63, 26.2], [2.93, 5.24, 39.54], [1.72, 0.34, 39.54], [5.35, 5.85, 38.63], [6.56, 6.7, 38.63], [4.14, 0.61, 37.39], [2.93, 1.48, 37.39], [5.35, 5.83, 36.13], [6.56, 6.71, 36.13], [4.14, 0.61, 34.88], [2.93, 1.48, 34.88], [5.35, 5.84, 33.61], [6.56, 6.71, 33.61], [4.14, 0.61, 32.35], [2.93, 1.48, 32.35], [5.35, 5.84, 31.09], [6.56, 6.71, 31.09], [4.14, 0.61, 29.83], [2.93, 1.48, 29.83], [5.35, 5.84, 28.55], [6.57, 6.72, 28.55], [4.2, 0.72, 27.26], [2.99, 1.55, 27.26], [5.35, 5.93, 26.19], [6.57, 6.65, 26.2], [5.35, 5.24, 39.54], [4.14, 0.34, 39.54], [5.35, 2.36, 38.63], [1.72, 3.22, 38.63], [1.72, 4.09, 37.39], [5.35, 4.97, 37.39], [5.35, 2.35, 36.13], [1.72, 3.23, 36.13], [1.72, 4.09, 34.88], [5.35, 4.97, 34.88], [5.35, 2.35, 33.61], [1.72, 3.23, 33.61], [1.72, 4.09, 32.35], [5.35, 4.97, 32.35], [5.35, 2.35, 31.09], [1.72, 3.23, 31.09], [1.72, 4.09, 29.83], [5.35, 4.97, 29.83], [5.35, 2.35, 28.62], [1.71, 3.22, 28.6], [1.57, 3.96, 27.3], [5.3, 4.92, 27.29], [5.71, 2.72, 26.35], [1.97, 2.6, 25.36], [0.51, 1.76, 39.54], [1.72, 3.82, 39.54], [2.93, 2.36, 38.63], [4.14, 3.22, 38.63], [4.14, 4.09, 37.39], [2.93, 4.97, 37.39], [2.93, 2.35, 36.13], [4.14, 3.23, 36.13], [4.14, 4.09, 34.88], [2.93, 4.97, 34.88], [2.93, 2.35, 33.61], [4.14, 3.23, 33.61], [4.14, 4.09, 32.35], [2.93, 4.97, 32.35], [2.93, 2.35, 31.09], [4.14, 3.23, 31.09], [4.14, 4.09, 29.83], [2.93, 4.97, 29.83], [2.94, 2.36, 28.56], [4.14, 3.23, 28.55], [4.11, 4.06, 27.22], [2.86, 4.8, 27.16], [3.15, 2.3, 25.93], [4.36, 3.22, 25.88], [2.93, 1.76, 39.54], [4.14, 3.82, 39.54]], "largest_force_eV_per_A": 0.164}, "spins_of_the_dangling_bonds": ["from a start with alternating spins, and in our DFT code's spheres, the 8 atoms with dangling bonds on C's joining face keep 0.25 µB, of both signs, when it's bare, and 0.00 to 0.18 µB, of both signs, in the joined cell", "spin on the dangling bonds of its joining face lowers C's bare slab by 0.42 J/m², once it's relaxed again", "starting the dangling bonds with spin lowers the joined cell by 0.05 J/m², once it's relaxed again"], "notes_on_the_results": {"warnings": ["Alone, the slab of C has states deep in its gap, as a face that isn't fully reconstructed does. Its bare levels, the dipole and the work may therefore be far from a real surface's, and so may the line-up where the crystals hardly bond.", "The dangling bonds' spins were started only in the collinear ways that the method names, on structures that were found without them. r²SCAN often favours magnetism too much, and the real face may have none."]}, "run_times": ["structure search with the learned potential PET-MAD and D3 (145 atoms): 685 s on 16 vCPUs (AMD EPYC).", "r²SCAN+rVV10 potentials and edges of a bulk crystal in our DFT code, 2 runs (2 to 14 atoms): 5 to 7 s each on 16 vCPUs (AMD EPYC).", "HSE06 band edges of a bulk crystal in our DFT code, 2 runs (2 to 14 atoms): 4 to 16 s each on 16 vCPUs (AMD EPYC).", "r²SCAN+rVV10 relaxation of a slab in our DFT code, 4 runs (49 to 145 atoms): 31 to 370 s each on 16 vCPUs (AMD EPYC, Intel Xeon).", "r²SCAN+rVV10 single point of a slab in our DFT code, 3 runs (49 to 145 atoms): 20 to 75 s each on 16 vCPUs (AMD EPYC).", "r²SCAN+rVV10 single point of a slab, from further starts of its spins, in our DFT code, 4 runs (96 to 145 atoms): 47 to 239 s each on 16 vCPUs (AMD EPYC, Intel Xeon).", "r²SCAN+rVV10 relaxation of a slab, from further starts of its spins, in our DFT code, 2 runs (96 to 145 atoms): 195 to 575 s each on 16 vCPUs (AMD EPYC).", "HSE06 band edges of Si₂CN₄, at listed points and over the zone, in our DFT code (14 atoms): 15 s on 16 vCPUs (Intel Xeon).", "HSE06 band edges of C, at listed points and over the zone, in our DFT code (2 atoms): 6 s on 16 vCPUs (AMD EPYC)."]}